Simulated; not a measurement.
{"formula": "Ta4NiIr", "space_group": "I422", "property": "Bader charges", "method": {"name": "r²SCAN, with Bader's analysis of the density", "program": "our DFT code", "known_error": "In our tests on over 100 crystals, our DFT code's and VASP's mean charges of an element differed by 0.01 e in the median, and by about 0.3 e at most, in perchlorates, where our DFT code's match a calculation with all the electrons."}, "notes": ["A Bader charge is not an oxidation state: in a salt it's usually smaller, and in an alloy it also counts how the atoms share the space.", "Our own script averages the atoms' charges, and gives any maximum of the density on a bond between two like atoms of a non-metal or metalloid to those atoms.", "Electrons between the atoms, as in an electride, count as an atom's unless the density has a maximum there.", "The values leave out spin–orbit coupling."], "structure": {"cell": {"a": 6.264, "c": 5.019}, "sites": [["Ta", "8j", 0.3424, 0.8424, 0.25], ["Ni", "2a", 0, 0, 0], ["Ir", "2b", 0, 0, 0.5]], "relaxed_in": "r²SCAN", "starting_structure": "a guess, made by putting other elements into another crystal's structure, and relaxing or resizing it with learned potentials"}, "values": {"mean_charges_e": {"Ta": 0.78, "Ni": -1.05, "Ir": -2.06}, "mean_basin_volumes_Å3": {"Ta": 16.1, "Ni": 13.9, "Ir": 20.3}}, "ground_state": {"method": "r²SCAN", "program": "our DFT code", "energy_above_hull_meV_per_atom": 77, "magnetic_order": "none"}, "run_times": {"this_property": ["Our DFT code, r²SCAN single point with Bader charges (6 atoms, 864 k-points): 27 s on 4 vCPUs (AMD EPYC)."]}}